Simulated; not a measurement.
{"title": "Ordered monolayers of R–COOH (R = octadecyl) on bare Cu₂O(111)", "method": "Plane-wave PAW DFT in VASP 6.6.1, at 0 K with no vibrations. rev-vdW-DF2 relaxed the structures, and r²SCAN+rVV10, optB88-vdW and BEEF-vdW are single points on those. The three vdW-DFs use VASP's recommended PAW datasets at 500 eV, and r²SCAN+rVV10 harder ones at 600 eV. The single points have real-space projectors, a dipole correction and on a metal a finer mesh of k-points than the relaxations. Smearing is Gaussian, of 0.15 eV on a metal and otherwise 0.03, and energies are extrapolated to none. At each density, rigid molecules with extended chains were packed from random starts, the learned potential PET-MAD-S with D3 relaxed and varied the best of those, and DFT relaxed the lowest few. The free molecule is the lowest of up to four conformers, with its chain extended. A second search on the potential began from the lowest arrangements of the heads and their protons that it had found with ethyl tails.", "known_errors": "This kind of calculation missed our marks against measured monolayers, each of which was compared at its measured density, or else at the one with the lowest energy per molecule. For 33 layers the change of work function was off by 0.5 to 0.6 eV (69 to 87%, by the functional), mostly too negative, which is about as poor as guessing one value. Only 8 of those were measured from a clean face, and there rev-vdW-DF2 was off by 0.4 eV (56%). The tilts of 22 were off by 23° (109%), mostly too large. The thicknesses of 13 were off by 18%, and the densities of 18 by 19%, both mostly too small. The energies are unchecked. A second, harder search of 55 random layers found a packing over 0.1 eV lower for 3 of them, by up to 0.3 eV (16%). It moved their changes of work function, which depend strongly on the packing, by about 0.14 eV (12%) on average, and by up to 1.6 eV. Finer k-points moved 16 layers' energies by at most 0.02 eV (0.3% on average). The layer is a perfect crystal with at most three molecules in its cell, on a flat face. So small a cell can space the heads unevenly, which overstates a layer's crowding. A real layer has disordered chains, domains and pinholes, and may rebuild the face, as thiolates do on Cu, Ag and Au by binding adatoms. The search started from the stated form of the head, with acidic protons free to move, so another form may be lower. No barrier to forming the layer, or to its falling apart, was calculated. The energies leave out the entropy that a gas loses on binding, and any solvent, so they don't by themselves say which density forms. ", "face": {"name": "bare Cu₂O(111)", "made": "The slab was cut from the bulk crystal, with 4 trilayers, of which the lowest 2 are held. Its back is bare and relaxed. It keeps the lattice constants of r²SCAN+rVV10, and was relaxed again in each layer's own cell.", "reference": "In some cells the clean face takes another form, which in rev-vdW-DF2 lowers its energy by 0.13 eV per nm², and changes its work function by -0.13 eV. The energies and changes of work function all count from that form, whose gain per area and vacuum level are from runs in one such cell.", "caveat": "This is the stoichiometric face, whose singly bonded Cu have sunk sideways, 1.6 Å from their sites, and move easily. A face without them may be more stable, and wasn't tried."}, "molecule": {"formula": "C₁₉H₃₈O₂", "smiles": "OC(=O)CCCCCCCCCCCCCCCCCC", "R": "octadecyl"}, "equation": "R–COOH → RCOO* + H*", "notation": "* marks what is on the face, and a negative energy is downhill from the clean face and the gas. The H* is on one of the face's anions. A tilt is from the face's normal, and the thickness runs from the clean face's highest atom to each molecule's highest, both other than H, and is averaged over the cell's molecules. The change of work function is that of the vacuum level over the face, against that under the slab. It leaves out band bending.", "layers": [{"molecules_per_nm²": 4.84, "area_per_molecule_Å²": 20.7, "molecules_in_the_cell": 3, "k_points": "2×3", "energy_of_the_equation_per_molecule_eV": {"rev-vdW-DF2": -2.74, "r²SCAN+rVV10": -2.89, "optB88-vdW": -3.48, "BEEF-vdW": -2.06}, "energy_per_area_in_rev-vdW-DF2_eV_per_nm²": -13.3, "change_of_work_function_eV": {"rev-vdW-DF2": -1.56, "r²SCAN+rVV10": -1.59, "optB88-vdW": -1.55, "BEEF-vdW": -1.43}, "tilt_of_each_tail_degrees": [36, 36, 35], "thickness_Å": 21.0, "gauche_bonds_within_the_cell's_tails": 0, "each_molecule's_bonds_to_the_face_Å": ["none", "O–Cu 1.86", "O–Cu 1.85"], "packings_relaxed_with_the_potential": 480, "DFT's_other_packings_above_it_eV_per_molecule": [0.07, 0.07, 0.13], "notes_on_the_results": {"doubts": ["Not every molecule has a bond to the face, going by distances.", "Protons moved as it relaxed. In each cell the molecules have given 2 to the face, where by the equation they give 3. The values are of the relaxed structure.", "One of the face's Cu has moved by 1.2 Å under the layer, and the values include that change of the face."]}}, {"molecules_per_nm²": 3.23, "area_per_molecule_Å²": 31.0, "molecules_in_the_cell": 1, "k_points": "3×3", "energy_of_the_equation_per_molecule_eV": {"rev-vdW-DF2": -2.84, "r²SCAN+rVV10": -2.89, "optB88-vdW": -3.47, "BEEF-vdW": -2.54}, "energy_per_area_in_rev-vdW-DF2_eV_per_nm²": -9.2, "change_of_work_function_eV": {"rev-vdW-DF2": -1.27, "r²SCAN+rVV10": -1.31, "optB88-vdW": -1.27, "BEEF-vdW": -1.17}, "tilt_of_each_tail_degrees": [52], "thickness_Å": 16.6, "gauche_bonds_within_the_cell's_tails": 0, "each_molecule's_bonds_to_the_face_Å": ["O–Cu 1.87"], "packings_relaxed_with_the_potential": 240, "DFT's_other_packings_above_it_eV_per_molecule": [0.01, 0.07], "doubts": ["Some of these results are doubtful; see the notes after them."], "notes_on_the_results": {"doubts": ["Protons moved as it relaxed. In each cell the molecules have given none to the face, where by the equation they give 1. The values are of the relaxed structure.", "One of the face's Cu has moved by 1.4 Å under the layer, and the values include that change of the face."]}}], "between_the_densities": {"molecules_per_nm²_with_the_lowest_energy_per_molecule": {"rev-vdW-DF2": 3.23, "r²SCAN+rVV10": 3.23, "optB88-vdW": 4.84, "BEEF-vdW": 3.23}, "one_density_is_within_0.05_eV_of_the_lowest_in_every_method": true, "energy_of_each_added_molecule_eV": {"from 3.23 to 4.84 per nm²": {"rev-vdW-DF2": -2.5, "r²SCAN+rVV10": -2.9, "optB88-vdW": -3.5, "BEEF-vdW": -1.1}}, "note": "An added molecule's energy is a small difference between two layers, which magnifies their errors several times."}, "structure_of_one_layer": {"molecules_per_nm²": 3.23, "cell_Å": [[2.991, -5.181, 0.0], [2.991, 5.181, 0.0], [0.0, 0.0, 54.0]], "atoms_Å": ["O 3.50 1.74 1.00 held", "Cu 0.98 -0.50 2.22 held", "Cu 2.12 2.66 1.72 held", "Cu 1.95 -2.58 1.63 held", "Cu 3.38 0.08 1.69 held", "O 3.50 -1.71 2.11 held", "O 2.84 -4.79 3.47 held", "Cu 3.04 -1.50 3.91 held", "Cu 4.33 1.22 4.16 held", "Cu 1.33 1.23 4.21 held", "Cu 2.77 3.87 4.25 held", "O 2.84 2.11 4.84 held", "O 2.76 -1.36 5.78", "Cu 2.82 2.10 6.67", "Cu 1.29 -0.49 6.55", "Cu 4.26 -0.50 6.53", "Cu 2.78 -3.07 6.56", "O 5.76 0.37 7.26", "O 2.79 2.10 8.51", "Cu 2.56 5.41 9.11", "Cu 4.20 -2.21 8.92", "Cu 4.32 2.98 9.08", "Cu 2.75 0.29 8.91", "O 2.80 -1.35 9.78", "O 5.56 0.22 10.97", "C 4.87 -0.13 11.98", "O 3.75 -0.76 11.95", "C 5.39 0.29 13.33", "C 4.98 1.74 13.63", "C 5.68 2.27 14.89", "C 5.29 3.71 15.24", "C 6.04 4.24 16.46", "C 5.67 5.69 16.81", "C 6.41 6.22 18.04", "C 6.05 7.66 18.39", "C 6.80 8.19 19.61", "C 6.44 9.64 19.97", "C 7.19 10.17 21.19", "C 6.83 11.61 21.55", "C 7.59 12.13 22.77", "C 7.23 13.57 23.14", "C 7.99 14.09 24.36", "C 7.62 15.52 24.75", "C 8.40 16.05 25.95", "C 8.03 17.49 26.32", "H 6.49 0.22 13.31", "H 5.00 -0.39 14.10", "H 3.88 1.80 13.75", "H 5.25 2.38 12.78", "H 6.78 2.22 14.73", "H 5.46 1.61 15.75", "H 5.49 4.36 14.37", "H 4.20 3.76 15.42", "H 7.13 4.18 16.29", "H 5.83 3.59 17.33", "H 4.58 5.76 16.99", "H 5.88 6.34 15.94", "H 6.21 5.56 18.91", "H 7.51 6.15 17.86", "H 6.26 8.32 17.52", "H 4.96 7.73 18.57", "H 6.59 7.54 20.48", "H 7.89 8.12 19.44", "H 5.34 9.71 20.15", "H 6.64 10.29 19.10", "H 6.99 9.51 22.06", "H 8.28 10.10 21.01", "H 5.74 11.68 21.74", "H 7.03 12.27 20.68", "H 7.39 11.47 23.63", "H 8.68 12.06 22.58", "H 6.14 13.64 23.33", "H 7.42 14.24 22.27", "H 7.80 13.42 25.22", "H 9.08 14.03 24.16", "H 7.80 16.20 23.88", "H 6.54 15.58 24.96", "H 8.22 15.38 26.82", "H 9.49 15.99 25.74", "H 8.62 17.85 27.18", "H 6.96 17.56 26.59", "H 8.21 18.17 25.48", "H 3.29 -1.05 10.93"]}, "run_times": ["rev-vdW-DF2 relaxation of a molecule in VASP, with the learned potential PET-MAD-S choosing the steps, 2 runs (59 atoms): 527 to 528 s each on 32 vCPUs (AMD EPYC).", "single points of a molecule in VASP, in rev-vdW-DF2, optB88-vdW, BEEF-vdW (59 atoms): 360 s on 32 vCPUs (Intel Xeon).", "single points of a molecule in VASP, in r²SCAN+rVV10 (59 atoms): 431 s on 32 vCPUs (AMD EPYC).", "search over packings with the learned potential PET-MAD-S and D3, 7 runs (81 to 225 atoms): 1,257 to 6,023 s each on 32 vCPUs (AMD EPYC, Intel Xeon).", "rev-vdW-DF2 relaxation in VASP, with the learned potential PET-MAD-S choosing the steps, 8 runs (83 to 225 atoms): 1,072 to 37,515 s each on 32 vCPUs (AMD EPYC).", "rev-vdW-DF2 relaxation in VASP, with the learned potential PET-MAD-S choosing the steps, 4 runs (24 to 48 atoms): 1,265 to 7,505 s each on 16 vCPUs (AMD EPYC).", "single points in VASP, in rev-vdW-DF2, optB88-vdW, BEEF-vdW, 2 runs (83 to 225 atoms): 907 to 1,474 s each on 32 vCPUs (AMD EPYC).", "single points in VASP, in r²SCAN+rVV10, 4 runs (24 to 225 atoms): 320 to 2,593 s each on 32 vCPUs (AMD EPYC).", "single points in VASP, in rev-vdW-DF2, with spin, 2 runs (83 to 225 atoms): 1,844 to 1,934 s each on 32 vCPUs (AMD EPYC).", "single points in VASP, in rev-vdW-DF2, optB88-vdW, BEEF-vdW, 2 runs (24 to 48 atoms): 1,182 to 2,045 s each on 16 vCPUs (AMD EPYC).", "search over packings with the learned potential PET-MAD-S and D3, 7 runs (35 to 83 atoms): 181 to 618 s each on 16 vCPUs (AMD EPYC, Intel Xeon)."]}